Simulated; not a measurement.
{"formula": "La2PdAu", "space_group": "Pmc2_1", "property": "plasma frequency and Fermi velocity", "method": {"name": "r²SCAN", "program": "The DFT code and BoltzTraP2 26.3.1", "known_error": "In our tests on 28 metals, its plasma frequencies missed the measured ones by 13% in the median and were mostly too high, most of all in the magnets Fe and FeSn, at 1.7 and 2.6 times the measured."}, "notes": ["BoltzTraP2 interpolated the bands from 180 irreducible k-points. The sums over the Fermi surface are at 300 K, without spin–orbit coupling. The plasma frequency is Drude's, unscreened. All electrons are taken to have one mean free path λ, which isn't calculated. Correlations that make electrons heavier are left out."], "values": {"plasma_frequency_eV": 2.84, "rms_fermi_velocity_1e5_m_per_s": 3.14, "resistivity_times_mean_free_path_1e-16_ohm_m2": 21.2, "lowest_plasma_frequency_eV": 2.58, "highest_plasma_frequency_eV": 2.97, "resistivity_times_mean_free_path_along_best_axis_1e-16_ohm_m2": 20.3, "resistivity_times_mean_free_path_along_worst_axis_1e-16_ohm_m2": 23.0}, "structure": {"cell": {"a": 4.807, "b": 5.837, "c": 7.595}, "sites": [["La", "2a", 0, 0.1149, 0], ["La", "2b", 0.5, 0.3942, 0.3728], ["Pd", "2a", 0, 0.3991, 0.6435], ["Au", "2b", 0.5, 0.102, 0.7251]], "relaxed_in": "r²SCAN", "starting_structure": "a guess, made by putting other elements into a known structure and scaling its cell"}, "ground_state": {"method": "r²SCAN", "program": "dft", "energy_above_hull_meV_per_atom": 4, "magnetic_order": "none"}, "notes_on_the_results": {"notes": ["The plasma frequency is 2.97 eV along b, 2.96 along c and 2.58 along a, with a root mean square of 2.84. On their own k-mesh, these sums have 0.84 states per eV and atom at the Fermi level.", "The resistivity times λ is 20.3 × 10⁻¹⁶ Ω m² along c, 20.4 along b and 23.0 along a, with a harmonic mean of 21.2."]}, "run_times": {"this_property": ["r²SCAN single point with band energies (8 atoms, 224 k-points, bands at 72 k-points): 57 s on 4 vCPUs (Intel Xeon).", "r²SCAN single point with band energies, 2 runs (8 atoms, 224 k-points): 24 s (bands at 180 k-points) and 38 s (bands at 320 k-points) on 16 vCPUs (Intel Xeon).", "BoltzTraP2, band interpolation and Boltzmann transport, 2 runs (8 atoms, 6 bands): 3 s (72 irreducible k-points) and 3 s (180 irreducible k-points) on 4 vCPUs (Intel Xeon).", "Together these used 21 vCPU-minutes."]}}